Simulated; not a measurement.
{"material": "R-3m PtCoO₂(01-12) on Pn-3m Cu₂O(110)", "family": "metals on semiconductors and insulators", "design": {"substrate": "Cu2O", "film": "PtCoO2", "fit": 1}, "method": "One abrupt interface between two stoichiometric slabs in vacuum, at 0 K, with the film strained to the substrate. Each crystal was relaxed beforehand in r²SCAN+rVV10 in VASP. The learned potential PET-MAD ranked its faces and endings, and with D3 chose the arrangement, and but for a ferromagnet set the film's thinning and inner displacements and each slab's far face, which DFT holds as they are. r²SCAN+rVV10 in our DFT code (PAW, 480 eV, dipole correction) relaxed up to 6 Å on each side of the interface, and the same atoms of each slab alone, for up to three pairs of endings. The values are those of the pair with the highest work of separation less what its two cuts cost in the potential. Band edges are those of the unstrained bulk crystals in HSE06, plus any spin–orbit shift from r²SCAN in VASP, lined up by the atoms' potentials in each slab's middle, and followed to the interface along any field there.", "check_against_measurements": {"summary": "The barriers were compared with published measurements on 249 pairs, whatever face was measured and with a pair's two barriers related by its measured gap, and were 0.45 eV off for electrons and 0.53 for holes (root mean square), with the largest misses on wide gaps. Their differences between two substrates under one metal beat predicting none, though for electrons only narrowly without the gaps of over 5 eV, but those between two metals on one substrate didn't: they were 0.44 eV off against 0.38, though 70% of those measured at 0.2 eV or more had the right sign. The works were compared with those of 62 pairs, mostly from liquid drops on ceramics or glass and then raised by 28% (the median by which the solid metals' calculated surface energies exceed their liquids' measured surface tensions), and were 0.76 J/m² too high on average, most of all on nitrides, SiC and diamond, and their differences were worse than predicting none (1.04 against 0.54 J/m²). The dipole is unchecked. Where two metals' barriers were calculated to differ by 0.65 eV or more, the measured difference was typically a third of that, so a ranking of metals is the calculation's, and may not hold in real contacts. The 25 electron barriers that were calculated at 0.6 eV or less, with 1.5 eV or more for holes, were 0.5 eV too low on average. About a fifth of the library was added after this comparison: most of its magnets, ordered alloys and semimetals, every crystal of over 24 atoms, and those with Pr, Nd or a noble gas. Eleven electron barriers with those metals, seven of them Cr's, were then 0.77 eV off, or 0.43 without Cr on BN, which was 2.2 eV too low. Three more were stopped unfinished.", "properties": {"electron barrier": {"bar": "missed, with an error in a change of substrate of 0.63 eV, against a bar of 0.40 and 1.31 for predicting no change", "least_change_taken_as_resolved": "0.65 eV"}, "hole barrier": {"bar": "missed, with an error in a change of substrate of 0.80 eV, against a bar of 0.40 and 1.71 for predicting no change", "least_change_taken_as_resolved": "0.8 eV"}}, "failed": {"a barrier's change between two metals on one substrate": "an error of 0.44 eV, against a bar of 0.40 and 0.38 for predicting no change", "work of separation": "an error in a change of 1.04 J/m², against a bar of 0.45 and 0.54 for predicting no change"}}, "warnings": ["Nothing tests whether the two crystals would react, or whether this interface could be grown. Other faces, endings or oxygen contents can give very different values."], "caution": "Some of these results are doubtful; see the notes after them.", "substrate": {"formula": "Cu2O", "space_group": "Pn-3m", "lattice_lengths_A": [4.24, 4.24, 4.24], "face": "(110)", "cells_in_the_ending": 1, "outer_planes_before_relaxing": "Cu, Cu₂O₂ at 1.5 Å, Cu₂ at 3.0 Å", "hse06_gap_eV": 1.95, "spin_orbit_coupling_included": true, "bare_ionisation_energy_eV": 5.39, "bare_electron_affinity_eV": 3.44}, "film": {"formula": "PtCoO2", "space_group": "R-3m", "lattice_lengths_A": [2.815, 2.815, 17.819], "face": "(01-12)", "cells_in_the_ending": 1, "outer_planes_before_relaxing": "O, PtCo at 0.5 Å, O at 1.1 Å, O at 2.4 Å", "bare_work_function_eV": 5.18}, "fit": "3 cells of PtCoO₂(01-12) on 2 of Cu₂O(110), with [01-1-1] along [1-10], in 50.8 Å² and 156 atoms; the film is strained by +0.4% and −2.6% in the plane and +1.2% along its normal", "values": {"electron_barrier_eV": 1.11, "hole_barrier_eV": 0.84, "work_of_separation_J_per_m2": 1.52, "shortest_distance_across_A": 1.85, "interface_dipole_eV": 0.63}, "standard_errors": {}, "definitions": {"electron_barrier_eV": "The substrate's conduction edge less the Fermi level.", "hole_barrier_eV": "The Fermi level less the substrate's valence edge.", "work_of_separation_J_per_m2": "The energy to part the interface into two relaxed slabs, with the film still strained.", "shortest_distance_across_A": "The shortest distance between an atom of the substrate and one of the film.", "interface_dipole_eV": "How far joining raises the film's levels against the substrate's, from where a common vacuum level puts them."}, "search": ["the learned potential PET-MAD, with D3's dispersion, relaxed 32 placings, and has a work of separation of 1.58 J/m² for this one", "Cu₂O ends, before relaxing and in one cell of its face, in Cu, Cu₂O₂ at 1.5 Å, Cu₂ at 3.0 Å", "PtCoO₂ ends, before relaxing and in one cell of its face, in O, PtCo at 0.5 Å, O at 1.1 Å, O at 2.4 Å"], "other_endings": [], "bonding": "shortest distance across 1.85 Å (O–Cu, the film's atom first); contacts within 1.17 times their covalent radii and 0.7 Å of both atoms' shortest: O–Cu 5.9 per nm² at 1.85–2.28 Å, Co–O 3.9 per nm² at 2.01–2.06 Å, Pt–Cu 7.9 per nm² at 2.45–2.85 Å", "structure": {"cell_A": [[0.0, 5.996, 0.0], [-8.48, 0.0, 0.0], [0.0, 0.0, 48.0]], "symbols": "Cu Cu Cu O O Cu Cu Cu Cu O O Cu Cu Cu Cu O O Cu Cu Cu Cu O O Cu Cu Cu Cu O O Cu Cu Cu Cu O O Cu Cu Cu Cu O O Cu Cu Cu Cu O O Cu Cu Cu Cu O O Cu Cu Cu Cu O O Cu Cu Cu Cu O O Cu Cu Cu Cu O O Cu Cu Cu Cu O O Cu Cu Cu Cu O O Cu Cu Cu Cu O O Cu Cu Cu Cu O O Cu O Co Pt O O Co Pt O O Co Pt O O Co Pt O O Co Pt O O Co Pt O O Co Pt O O Co Pt O O Co Pt O O Co Pt O O Co Pt O O Co Pt O O Co Pt O O Co Pt O O Co Pt O", "substrate_atoms": 96, "positions_from_the_learned_potential_A": [[-2.42, 3.0, 6.95], [-0.88, 4.6, 7.77], [-0.88, 1.41, 7.76], [-4.19, 3.0, 7.61], [-1.99, 0.0, 7.64], [-3.1, 0.0, 9.08], [-3.32, 3.0, 9.27], [-1.0, 1.52, 10.63], [-1.0, 4.49, 10.62], [-4.19, 0.01, 10.58], [-2.09, 3.0, 10.65], [-3.18, 3.0, 12.1], [-3.18, 0.0, 12.1], [-1.06, 4.5, 13.6], [-1.06, 1.5, 13.6], [-4.24, 3.0, 13.6], [-2.12, 0.0, 13.6], [-3.18, 0.0, 15.1], [-3.18, 3.0, 15.1], [-1.06, 1.5, 16.6], [-1.06, 4.5, 16.6], [-4.24, 0.0, 16.6], [-2.12, 3.0, 16.6], [-3.18, 3.0, 18.1], [-3.18, 0.0, 18.1], [-1.06, 4.5, 19.6], [-1.06, 1.5, 19.6], [-4.24, 3.0, 19.6], [-2.12, 0.0, 19.6], [-3.18, 0.0, 21.1], [-3.18, 3.0, 21.1], [-1.06, 1.5, 22.6], [-1.06, 4.5, 22.6], [-4.24, 0.0, 22.6], [-2.12, 3.0, 22.6], [-3.18, 3.0, 24.1], [-3.18, 0.0, 24.1], [-0.87, 4.51, 25.55], [-0.87, 1.59, 25.49], [-4.13, 2.96, 25.66], [-1.9, 0.05, 25.4], [-3.24, 5.93, 26.65], [-3.39, 2.93, 27.35], [-1.28, 1.74, 28.56], [-1.56, 4.59, 28.3], [-4.59, 5.86, 27.87], [-2.56, 3.04, 28.98], [-3.2, 0.44, 29.07], [-6.66, 3.0, 6.95], [-5.12, 4.6, 7.77], [-5.12, 1.41, 7.76], [-8.43, 3.0, 7.61], [-6.23, 0.0, 7.64], [-7.34, 0.0, 9.08], [-7.56, 3.0, 9.27], [-5.24, 1.52, 10.63], [-5.24, 4.49, 10.62], [-8.43, 0.01, 10.58], [-6.33, 3.0, 10.65], [-7.42, 3.0, 12.1], [-7.42, 0.0, 12.1], [-5.3, 4.5, 13.6], [-5.3, 1.5, 13.6], [0.0, 3.0, 13.6], [-6.36, 0.0, 13.6], [-7.42, 0.0, 15.1], [-7.42, 3.0, 15.1], [-5.3, 1.5, 16.6], [-5.3, 4.5, 16.6], [0.0, 0.0, 16.6], [-6.36, 3.0, 16.6], [-7.42, 3.0, 18.1], [-7.42, 0.0, 18.1], [-5.3, 4.5, 19.6], [-5.3, 1.5, 19.6], [0.0, 3.0, 19.6], [-6.36, 0.0, 19.6], [-7.42, 0.0, 21.1], [-7.42, 3.0, 21.1], [-5.3, 1.5, 22.6], [-5.3, 4.5, 22.6], [0.0, 0.0, 22.6], [-6.36, 3.0, 22.6], [-7.42, 3.0, 24.1], [-7.42, 0.0, 24.1], [-5.19, 4.45, 25.49], [-5.16, 1.46, 25.46], [-8.25, 3.05, 25.79], [-6.22, 5.97, 25.45], [-7.53, 0.19, 26.71], [-7.46, 3.02, 27.55], [-5.62, 1.23, 28.57], [-5.38, 4.26, 28.35], [-0.47, 0.2, 27.88], [-6.31, 2.83, 29.1], [-7.71, 5.34, 28.96], [-4.51, 0.09, 41.05], [-3.1, 1.12, 40.49], [-4.51, 4.23, 40.44], [-4.51, 2.3, 39.97], [-3.1, 0.68, 38.69], [-4.51, 1.78, 38.15], [-3.1, 4.78, 38.11], [-3.1, 2.88, 37.58], [-4.51, 1.24, 36.33], [-3.1, 2.34, 35.77], [-4.51, 5.34, 35.77], [-4.51, 3.44, 35.2], [-3.1, 1.79, 33.96], [-4.51, 2.89, 33.37], [-3.1, 5.89, 33.42], [-3.11, 3.99, 32.78], [-4.51, 2.36, 31.54], [-3.07, 3.51, 30.92], [-4.56, 0.43, 31.11], [-4.55, 4.56, 30.44], [-7.34, 0.09, 41.05], [-5.92, 1.12, 40.49], [-7.34, 4.23, 40.44], [-7.34, 2.3, 39.97], [-5.92, 0.68, 38.69], [-7.34, 1.78, 38.15], [-5.93, 4.78, 38.11], [-5.92, 2.88, 37.58], [-7.34, 1.24, 36.33], [-5.92, 2.34, 35.77], [-7.34, 5.34, 35.77], [-7.33, 3.45, 35.22], [-5.92, 1.8, 33.98], [-7.33, 2.91, 33.42], [-5.91, 5.88, 33.46], [-5.91, 3.99, 32.82], [-7.35, 2.38, 31.63], [-5.95, 3.46, 30.99], [-7.33, 0.49, 31.21], [-7.34, 4.61, 30.61], [-1.68, 0.09, 41.05], [-0.27, 1.12, 40.49], [-1.68, 4.23, 40.44], [-1.68, 2.3, 39.97], [-0.27, 0.68, 38.69], [-1.68, 1.78, 38.15], [-0.27, 4.78, 38.11], [-0.27, 2.88, 37.58], [-1.68, 1.24, 36.33], [-0.27, 2.34, 35.77], [-1.68, 5.34, 35.77], [-1.69, 3.45, 35.21], [-0.28, 1.81, 33.98], [-1.7, 2.91, 33.4], [-0.29, 5.9, 33.47], [-0.27, 4.01, 32.89], [-1.69, 2.4, 31.58], [-0.27, 3.52, 31.09], [-1.66, 0.51, 31.09], [-1.63, 4.63, 30.54]], "relaxed_positions_A": [[-2.42, 3.0, 6.95], [-0.88, 4.6, 7.77], [-0.88, 1.41, 7.76], [-4.19, 3.0, 7.61], [-1.99, 0.0, 7.64], [-3.1, 0.0, 9.08], [-3.32, 3.0, 9.27], [-1.0, 1.52, 10.63], [-1.0, 4.49, 10.62], [-4.19, 0.01, 10.58], [-2.09, 3.0, 10.65], [-3.18, 3.0, 12.1], [-3.18, 0.0, 12.1], [-1.06, 4.5, 13.6], [-1.06, 1.5, 13.6], [-4.24, 3.0, 13.6], [-2.12, 0.0, 13.6], [-3.18, 0.0, 15.1], [-3.18, 3.0, 15.1], [-1.06, 1.5, 16.6], [-1.06, 4.5, 16.6], [-4.24, 0.0, 16.6], [-2.12, 3.0, 16.6], [-3.18, 3.0, 18.1], [-3.18, 0.0, 18.1], [-1.06, 4.5, 19.6], [-1.06, 1.5, 19.6], [-4.24, 3.0, 19.6], [-2.12, 0.0, 19.6], [-3.18, 0.0, 21.1], [-3.18, 3.0, 21.1], [-1.06, 1.5, 22.6], [-1.06, 4.5, 22.6], [-4.24, 0.0, 22.6], [-2.12, 3.0, 22.6], [-3.18, 3.0, 24.1], [-3.18, 0.0, 24.1], [-0.87, 4.5, 25.59], [-0.88, 1.6, 25.51], [-4.11, 2.96, 25.67], [-1.89, 0.04, 25.38], [-3.19, 5.92, 26.67], [-3.38, 2.92, 27.37], [-1.25, 1.73, 28.6], [-1.55, 4.56, 28.31], [-4.56, 5.87, 27.88], [-2.57, 3.0, 29.02], [-3.19, 0.46, 29.1], [-6.66, 3.0, 6.95], [-5.12, 4.6, 7.77], [-5.12, 1.41, 7.76], [-8.43, 3.0, 7.61], [-6.23, 0.0, 7.64], [-7.34, 0.0, 9.08], [-7.56, 3.0, 9.27], [-5.24, 1.52, 10.63], [-5.24, 4.49, 10.62], [-8.43, 0.01, 10.58], [-6.33, 3.0, 10.65], [-7.42, 3.0, 12.1], [-7.42, 0.0, 12.1], [-5.3, 4.5, 13.6], [-5.3, 1.5, 13.6], [0.0, 3.0, 13.6], [-6.36, 0.0, 13.6], [-7.42, 0.0, 15.1], [-7.42, 3.0, 15.1], [-5.3, 1.5, 16.6], [-5.3, 4.5, 16.6], [0.0, 0.0, 16.6], [-6.36, 3.0, 16.6], [-7.42, 3.0, 18.1], [-7.42, 0.0, 18.1], [-5.3, 4.5, 19.6], [-5.3, 1.5, 19.6], [0.0, 3.0, 19.6], [-6.36, 0.0, 19.6], [-7.42, 0.0, 21.1], [-7.42, 3.0, 21.1], [-5.3, 1.5, 22.6], [-5.3, 4.5, 22.6], [0.0, 0.0, 22.6], [-6.36, 3.0, 22.6], [-7.42, 3.0, 24.1], [-7.42, 0.0, 24.1], [-5.19, 4.44, 25.53], [-5.16, 1.47, 25.48], [-8.24, 3.04, 25.8], [-6.21, 5.97, 25.45], [-7.51, 0.21, 26.72], [-7.44, 3.03, 27.56], [-5.59, 1.23, 28.59], [-5.38, 4.28, 28.35], [-0.47, 0.18, 27.89], [-6.3, 2.84, 29.12], [-7.68, 5.3, 28.94], [-4.5, 0.07, 41.08], [-3.09, 1.1, 40.52], [-4.5, 4.21, 40.47], [-4.5, 2.28, 40.01], [-3.09, 0.66, 38.72], [-4.5, 1.76, 38.18], [-3.09, 4.76, 38.14], [-3.09, 2.86, 37.61], [-4.5, 1.22, 36.36], [-3.09, 2.32, 35.81], [-4.5, 5.32, 35.81], [-4.5, 3.43, 35.23], [-3.09, 1.79, 33.99], [-4.5, 2.89, 33.39], [-3.1, 5.89, 33.43], [-3.11, 4.0, 32.81], [-4.5, 2.36, 31.56], [-3.06, 3.51, 30.95], [-4.56, 0.43, 31.13], [-4.53, 4.56, 30.44], [-7.33, 0.07, 41.08], [-5.91, 1.1, 40.52], [-7.33, 4.21, 40.47], [-7.33, 2.28, 40.01], [-5.92, 0.66, 38.72], [-7.33, 1.76, 38.18], [-5.92, 4.76, 38.14], [-5.92, 2.86, 37.61], [-7.33, 1.22, 36.36], [-5.92, 2.32, 35.81], [-7.33, 5.32, 35.81], [-7.33, 3.43, 35.26], [-5.91, 1.79, 34.0], [-7.32, 2.91, 33.44], [-5.9, 5.88, 33.48], [-5.9, 4.0, 32.85], [-7.34, 2.39, 31.64], [-5.94, 3.47, 31.0], [-7.33, 0.49, 31.22], [-7.33, 4.61, 30.62], [-1.68, 0.07, 41.08], [-0.26, 1.1, 40.52], [-1.68, 4.21, 40.47], [-1.67, 2.28, 40.01], [-0.26, 0.66, 38.72], [-1.68, 1.76, 38.18], [-0.26, 4.76, 38.14], [-0.26, 2.86, 37.61], [-1.68, 1.22, 36.36], [-0.26, 2.32, 35.81], [-1.68, 5.32, 35.81], [-1.68, 3.43, 35.25], [-0.27, 1.8, 34.0], [-1.69, 2.91, 33.42], [-0.28, 5.9, 33.48], [-0.27, 4.01, 32.91], [-1.67, 2.41, 31.61], [-0.27, 3.53, 31.1], [-1.65, 0.5, 31.13], [-1.62, 4.64, 30.55]], "largest_force_eV_per_A": 0.012}, "notes_on_the_results": {"known_limit": "An outer plane is only partly filled on Cu₂O(110) (which keeps Cu of a plane of Cu₂). Such a face's bare levels may be far from a real surface's, and so may the line-up where the crystals hardly bond. Against measurements of liquid metals on crystals with a gap, this method's works of separation did worse than predicting no change. They are those of ideal, clean faces, and can be many times the measured ones, above all on diamond, SiC and nitrides. ", "warnings": ["The interface has rearranged, moving an atom of Cu in Cu₂O by 1.4 Å. The work includes that, and another search could end elsewhere."]}, "run_times": ["structure search with the learned potential PET-MAD and D3 (156 atoms): 309 s on 16 vCPUs (AMD EPYC).", "r²SCAN+rVV10 potentials and edges of a bulk crystal in our DFT code (6 atoms): 6 s on 16 vCPUs (AMD EPYC).", "HSE06 band edges of a bulk crystal in our DFT code (6 atoms): 9 s on 16 vCPUs (AMD EPYC).", "r²SCAN+rVV10 relaxation of a slab in our DFT code, 3 runs (60 to 156 atoms): 101 to 1,306 s each on 16 vCPUs (AMD EPYC).", "r²SCAN+rVV10 single point of a slab in our DFT code, 3 runs (60 to 156 atoms): 54 to 460 s each on 16 vCPUs (AMD EPYC, Intel Xeon)."]}